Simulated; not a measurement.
{"reaction": "MoO2I2 + SiCl2 → MoO2(SiCl2I)I", "what": "Insertion in the gas: SiCl2 inserts into the Mo–I bond.", "about": "One reaction of two uncharged molecules in the gas. The first is a precursor for atomic layer or chemical vapour deposition, a fragment of one or the product of its earlier exchanges, and the other a co-reactant, etchant, by-product or radical that it may meet. Such reactions run where doses overlap, and are only analogues of those on a surface. The reaction was listed by rule, so the same pair may react faster in another way, and its molecules may never have been made. Each is taken as a monomer, though some, such as BH3 and many of Al's, dimerise. Formulas show which atoms are joined, and no multiple bonds.", "method": {"program": "PySCF 2.15.1, in Gaussian basis sets with density fitting. Elements beyond Kr have scalar-relativistic core potentials, and lighter ones no relativity.", "search": "The learned potential OrbMol-v2 searched each molecule's shapes, conformers and spins. It sought the path from random guesses with the bonds half made, and by drawing the free molecules together, and followed each saddle down on both sides. Isomers of one complex are taken to interconvert freely.", "structures": "The lowest few forms of each molecule and the lowest path's saddles were relaxed in ωB97X-D3(BJ), in def2-TZVP with def2-SVP on C and H. So were that path's intermediates, and the reactants' complex and the deepest one where the potential binds them by over 34 kJ/mol, in one whole spin. That functional also gave the harmonic vibrations (by finite differences), the dipoles, the Mayer bond orders and the Hirshfeld charges, whose free atoms are spherical, spin-restricted Hartree–Fock ones.", "energies": "Single points on those structures in def2-TZVPD, with no counterpoise correction. ωB97M-V is the main method, and each molecule has the spin that is lowest in it. Open shells are unrestricted, and so is a singlet saddle, pair's complex or molecule with a partly filled d shell, where ωB97X-D3(BJ) finds that lower. Those states were tested for stability only in that functional, from which the others start. The d⁰ molecules of Cr, Ru and Os were tested too, unless a doubt says otherwise, but are taken as open shells only where all four functionals prefer that by 8 kJ/mol or more, since exact exchange favours it. Other singlet molecules are restricted and untested. r²SCAN has no exact exchange, and usually puts barriers too low. Spin–orbit coupling is left out, but for the levels of free O, OH and halogen atoms, which are from separate first-order PBE0 runs in our DFT code.", "CCSD(T)": "On restricted Hartree–Fock orbitals with a frozen core, in def2-TZVPP, plus MP2's change on going to def2-QZVPP. It isn't extrapolated to a complete basis. Transition metals' outer s and p shells, and the d shells of Ga to Br and In to I, are correlated in these valence bases with no counterpoise correction, which overbinds their saddles and complexes (by up to 26 kJ/mol, or 39%, in a few tests in MP2).", "thermal_terms": "Ideal gases at 1 bar, of rigid rotors with unscaled harmonic vibrations, each in one conformer. The entropy of modes under about 100 cm⁻¹ is damped by Grimme's formula. All the methods share these terms.", "rates": "Transition-state theory from the free reactants over each saddle, with Eckart's tunnelling. That is in series with their meeting, as hard spheres 5 Å across, and with the products' parting, by detailed balance with such a meeting (or for a single product, with its falling apart at kT/h). They're forward rates, in the limit of high pressure, with any complex in a steady state. An error of 10 kJ/mol changes one eightfold at 300 °C. The shared entropies' error can be tenfold too, and isn't in the spread."}, "known_errors": ["Against measurements on small molecules, ωB97M-V missed three of our five marks. Its reaction enthalpies are off by 7 kJ/mol on average (8%) in 27 cases with no transition metal, which passed, and by 20 (24%) in 14 with one, which missed. Its 16 rates of abstraction are off threefold on average, which passed. Its 12 other rates are off twentyfold, and their changes between like cases by 106%, which missed. The worst are its only two of transition metals: Ti(NMe2)4 with NH3 is ten million times too slow, for no known reason, and Fe(CO)4 with H2, which changes spin, 20,000 times too fast. Its 20 activation energies are off by 7 kJ/mol (42%), which missed. In that order CCSD(T), which lacks that Ti case, is off by 6%, 16%, elevenfold, eightfold and 21%. Four more cases have no calculated rate. Nearly all the rates are of silanes and germanes, and none is of Mo, W, Ru, Rh or Ir, nor of an exchange between centres, a silylation, an addition to an oxo or a transfer of O.", "In 47 random cases with a rate, most of them small, a separate search from other random starts gave one over ten times higher in 1 (2%), by 300,000 times, and over ten times lower in 2.", "DFT refines only the potential's lowest saddle for a stage, unless that fails. "], "molecules": {"MoO2I2": {"spin": "singlet", "reacting_bonds": ["Mo–I 2.57 Å, order 1.12"], "charges_e": ["Mo +0.75"], "dipole_D": 1.74, "symmetry_number": 2}, "SiCl2": {"spin": "singlet", "dipole_D": 0.89, "symmetry_number": 2}, "MoO2(SiCl2I)I": {"spin": "singlet", "reacting_bonds": ["Mo–Si 2.52 Å, order 0.88", "Si–I 2.40 Å, order 1.19"], "charges_e": ["Mo +0.69", "Si +0.16"], "dipole_D": 1.98, "symmetry_number": 1}}, "the_parted_bond_in_the_product": "Mo–I 3.86 Å, order 0.08", "reaction_enthalpy_at_298_K_kJ_mol": {"ωB97M-V": -97.2, "PW6B95-D3(BJ)": -102.0, "PBE0-D3(BJ)": -117.0, "r²SCAN-D4": -107.7, "CCSD(T)": -99.7, "range": "19.8 kJ/mol, 19% of their mean size", "signs": "agree"}, "of_which_zero_point_kJ_mol": 4.8, "reaction_entropy_at_298_K_J_mol_K": -161.6, "ωB97M-V_reaction_free_energy_at_1_bar_kJ_mol": {"100 °C": -35.7, "200 °C": -17.9, "300 °C": -0.1, "400 °C": 17.7}, "paths": [{"whole_spin": "singlet", "tries": 64, "path": "The lowest found. A lower one may exist.", "stages": [{"no_barrier": "On the potential the free reactants can fall together into an intermediate with both the old and the new bonds with no barrier. ωB97X-D3(BJ) single points at 19 places on that approach, from +1 to -137 kJ/mol over those molecules in their lowest spins, show none over 4 kJ/mol, though one between two of them wouldn't show, and that functional and basis tend to bind more than ωB97M-V does."}, {"saddle_between": "an intermediate with both the old and the new bonds and the product, by descents in DFT", "imaginary_mode_cm-1": "84i", "enthalpy_over_the_free_reactants_at_298_K_kJ_mol": {"ωB97M-V": -67.4, "PW6B95-D3(BJ)": -79.7, "PBE0-D3(BJ)": -92.1, "r²SCAN-D4": -85.2, "CCSD(T)": -71.4, "range": "24.7 kJ/mol, 31% of their mean size", "signs": "agree"}, "of_which_zero_point_kJ_mol": 4.5, "entropy_at_298_K_J_mol_K": -187.7, "parting": ["Mo–I 3.22 Å, order 0.31"], "forming": ["Mo–Si 2.50 Å, order 0.89", "Si–I 2.44 Å, order 1.06"], "charge_on_the_first_reactants_atoms_e": 0.0, "structure_Å": "Mo 0.00 0.00 0.00; I -0.15 2.13 -1.42; I -1.17 -1.62 2.52; O -0.38 -1.35 -0.90; O 1.47 -0.10 0.78; Cl -3.77 0.51 1.01; Si -1.84 0.54 1.61; Cl -1.59 2.01 2.99"}], "lowest_complexes_found": [{"what": "an intermediate with both the old and the new bonds", "enthalpy_over_the_free_reactants_at_298_K_kJ_mol": {"ωB97M-V": -87.7, "PW6B95-D3(BJ)": -97.0, "PBE0-D3(BJ)": -108.2, "r²SCAN-D4": -95.9, "range": "20.5 kJ/mol, 21% of their mean size", "signs": "agree"}, "entropy_at_298_K_J_mol_K": -174.5, "parting": ["Mo–I 2.88 Å, order 0.58"], "forming": ["Mo–Si 2.49 Å, order 0.84", "Si–I 2.48 Å, order 0.92"], "charge_on_the_first_reactants_atoms_e": -0.09}]}], "rates": {"°C": [100, 200, 300, 400], "log10_rate_constant_cm3_per_molecule_and_s": {"ωB97M-V": [-9.6, -9.6, -10.1, -10.9], "PW6B95-D3(BJ)": [-9.6, -9.6, -9.6, -10.0], "PBE0-D3(BJ)": [-9.6, -9.6, -9.5, -9.6], "r²SCAN-D4": [-9.6, -9.6, -9.5, -9.8], "CCSD(T)": [-9.6, -9.6, -9.9, -10.6], "range": [0.0, 0.0, 0.6, 1.3]}, "ωB97M-V_log10_chance_per_collision": [0.0, -0.1, -0.6, -1.4], "ωB97M-V_limited_at_300_°C_by": "a saddle", "ωB97M-V_tunnelling_factor_at_the_highest_saddle": [1.0, 1.0, 1.0, 1.0]}, "doubts": ["A single product has to lose its energy in collisions, so at a reactor's low pressure the rate can be far lower, or the product may fall apart in another way.", "Some of these results are doubtful; see the notes after them."], "notes_on_the_results": {"doubts": ["In ωB97X-D3(BJ) MoO2(SiCl2I)I has a singlet form at least 36 kJ/mol lower, in which a new Si–O bond has formed, so it may not last.", "DFT didn't confirm the potential's lowest saddle for a stage of the singlet path, so the one given is from its next, which was up to 39 kJ/mol higher.", "Its highest saddle lies below the free reactants in electronic energy, where transition-state theory overstates the rate."]}, "run_times": ["search over shapes, conformers and spins, with the learned potential OrbMol-v2, 3 runs (3 to 8 atoms): 10 to 28 s each on 4 vCPUs (AMD EPYC).", "ωB97X-D3(BJ) relaxations and vibrations, and single points in four functionals, in PySCF (5 atoms): 438 s on 8 vCPUs (AMD EPYC).", "ωB97X-D3(BJ) relaxations and vibrations, and single points in four functionals, in PySCF (3 atoms): 74 s on 4 vCPUs (AMD EPYC).", "ωB97X-D3(BJ) relaxations and vibrations, and single points in four functionals, in PySCF, 2 runs (8 atoms): 620 to 1,696 s each on 16 vCPUs (AMD EPYC).", "search for a reaction's path, with the learned potential OrbMol-v2 (8 atoms): 135 s on 16 vCPUs (AMD EPYC).", "ωB97X-D3(BJ) single points along a path, in PySCF (8 atoms): 345 s on 16 vCPUs (AMD EPYC).", "ωB97X-D3(BJ) saddle search and vibrations, and single points in four functionals, in PySCF (8 atoms): 4,362 s on 16 vCPUs (Intel Xeon).", "ωB97X-D3(BJ) relaxation of a complex, its vibrations, and single points in four functionals, in PySCF (8 atoms): 925 s on 16 vCPUs (AMD EPYC).", "ωB97X-D3(BJ) relaxation of a complex, in PySCF (8 atoms): 607 s on 16 vCPUs (AMD EPYC).", "CCSD(T) in a triple-zeta basis, and MP2 in that and a quadruple-zeta one, in PySCF, 2 runs (8 atoms): 3,163 to 4,194 s each on 32 vCPUs (AMD EPYC).", "CCSD(T) in a triple-zeta basis, and MP2 in that and a quadruple-zeta one, in PySCF (5 atoms): 1,362 s on 8 vCPUs (AMD EPYC).", "CCSD(T) in a triple-zeta basis, and MP2 in that and a quadruple-zeta one, in PySCF (3 atoms): 32 s on 4 vCPUs (AMD EPYC).", "search for forms with a further donor on the metal, with the learned potential OrbMol-v2 (8 atoms): 23 s on 8 vCPUs (Intel Xeon)."]}